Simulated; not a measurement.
{"material": "Fm-3m DyH₂(110) on Cmc2₁ Ca₃Ti₂O₇(100)", "family": "metals on semiconductors and insulators", "design": {"substrate": "Ca3Ti2O7", "film": "DyH2", "fit": 1}, "method": "One abrupt interface between two stoichiometric slabs in vacuum, at 0 K, with the film strained to the substrate. Indices are on the axes of each space group's standard setting. Each crystal was relaxed beforehand in r²SCAN+rVV10 in VASP. The learned potential PET-MAD ranked its faces and endings, and with D3 chose the arrangement, and but for magnetic metals and some other magnets set the film's thinning and inner displacements and each slab's far face, which DFT holds as they are. r²SCAN+rVV10 in our DFT code (PAW, 480 eV, dipole correction) relaxed up to 6 Å on each side of the interface, and the same atoms of each slab alone, for up to three pairs of endings. The values are those of the pair with the highest work of separation less the cost of its two cuts, which is the potential's less what the bare slabs gain in DFT. Band edges are those of the unstrained bulk crystals in HSE06, plus any spin–orbit shift from r²SCAN in VASP, lined up by the atoms' potentials in each slab's middle, and followed to the interface along any field there.", "check_against_measurements": {"summary": "The barriers were compared with published measurements on 249 pairs, whatever face was measured and with a pair's two barriers related by its measured gap, and were 0.45 eV off for electrons and 0.53 for holes (root mean square), with the largest misses on wide gaps. Their differences between two substrates under one metal beat predicting none, though for electrons only narrowly without the gaps of over 5 eV, but those between two metals on one substrate didn't: they were 0.44 eV off against 0.38, though 70% of those measured at 0.2 eV or more had the right sign. The works were compared with those of 62 pairs, mostly from liquid drops on ceramics or glass and then raised by 28% (the median by which the solid metals' calculated surface energies exceed their liquids' measured surface tensions), and were 0.76 J/m² too high on average, most of all on nitrides, SiC and diamond, and their differences were worse than predicting none (1.04 against 0.54 J/m²). The dipole is unchecked. Where two metals' barriers were calculated to differ by 0.65 eV or more, the measured difference was typically a third of that, so a ranking of metals is the calculation's, and may not hold in real contacts. The 25 electron barriers that were calculated at 0.6 eV or less, with 1.5 eV or more for holes, were 0.5 eV too low on average. About a fifth of the library was added after this comparison: most of its magnets, ordered alloys and semimetals, every crystal of over 24 atoms, and those with Pr, Nd or a noble gas. Eleven electron barriers with those metals, seven of them Cr's, were then 0.77 eV off, or 0.43 without Cr on BN, which was 2.2 eV too low. Three more were stopped unfinished.", "properties": {"electron barrier": {"bar": "missed, with an error in a change of substrate of 0.63 eV, against a bar of 0.40 and 1.31 for predicting no change", "least_change_taken_as_resolved": "0.65 eV"}, "hole barrier": {"bar": "missed, with an error in a change of substrate of 0.80 eV, against a bar of 0.40 and 1.71 for predicting no change", "least_change_taken_as_resolved": "0.8 eV"}}, "failed": {"a barrier's change between two metals on one substrate": "an error of 0.44 eV, against a bar of 0.40 and 0.38 for predicting no change", "work of separation": "an error in a change of 1.04 J/m², against a bar of 0.45 and 0.54 for predicting no change"}}, "known_limit": "Against measurements of liquid metals on crystals with a gap, this method's works of separation did worse than predicting no change. They are those of ideal, clean faces, and can be many times the measured ones, above all on diamond, SiC and nitrides. Where our DFT code holds a lanthanide's 4f shell in the core, it uses pslibrary's PAW files with an added f projector. That projector was set by agreement with VASP, so a repeat in VASP isn't wholly independent. Our DFT code often warns that a k-mesh, which is shifted off Γ, lacks the crystal's symmetry. For 107 bulk crystals with that warning, the HSE06 gaps were within 0.1 eV of VASP's. Its effect on the slabs is untested.", "warnings": ["The 4f electrons of Dy are held in the core, as for a trivalent atom, by pslibrary's PAW files with an added f projector that was set by agreement with VASP.", "Nothing tests how far the two crystals would react in time, or whether this interface could be grown. Other faces, endings or oxygen contents can give very different values."], "caution": "Some of these results are doubtful; see the notes after them.", "substrate": {"formula": "Ca3Ti2O7", "space_group": "Cmc2_1", "lattice_lengths_A": [19.41, 5.4, 5.436], "face": "(100)", "cells_in_the_ending": 1, "outer_planes_before_relaxing": "Ca₂O₂, Ti₂O₂ at 1.8 Å, O₂ at 2.2 Å", "on_the_relaxed_bare_face": "each element's outermost atom lies at a depth of 0.0 Å for O, 0.2 Å for Ca and 1.9 Å for Ti", "hse06_gap_eV": 4.03, "r2scan_rvv10_gap_without_spin_orbit_coupling_eV": 2.87, "spin_orbit_coupling_included": false, "bare_ionisation_energy_eV": 5.39, "bare_electron_affinity_eV": 1.35}, "film": {"formula": "DyH2", "space_group": "Fm-3m", "lattice_lengths_A": [5.168, 5.168, 5.168], "face": "(110)", "cells_in_the_ending": 1, "outer_planes_before_relaxing": "DyH₂, DyH₂ at 1.8 Å", "on_the_relaxed_bare_face": "each element's outermost atom lies at a depth of 0.0 Å for H and 0.3 Å for Dy", "note": "The lattice lengths are the unstrained crystal's, and the bare levels the strained film's.", "bare_work_function_eV": 1.88}, "fit": "3 cells of DyH₂(110) on 2 of Ca₃Ti₂O₇(100), with [001] along [010], in 58.7 Å² and 159 atoms; the film is strained by +4.5% and −0.8% in the plane and −1.2% along its normal", "values": {"electron_barrier_eV": 0.24, "hole_barrier_eV": 3.8, "work_of_separation_J_per_m2": 1.21, "shortest_distance_across_A": 2.25, "interface_dipole_eV": 0.29}, "standard_errors": {"electron_barrier_eV": 0.2, "hole_barrier_eV": 0.2, "interface_dipole_eV": 0.2}, "definitions": {"electron_barrier_eV": "The substrate's conduction edge less the Fermi level.", "hole_barrier_eV": "The Fermi level less the substrate's valence edge.", "work_of_separation_J_per_m2": "The energy to part the interface into two relaxed slabs, with the film still strained.", "shortest_distance_across_A": "The shortest distance between an atom of the substrate and one of the film.", "interface_dipole_eV": "How far joining raises the film's levels against the substrate's, from where a common vacuum level puts them.", "standard_errors": "Rough allowances for tied endings, a field in a slab, charge in r²SCAN's bands or a semimetal's gap on the k-mesh. They aren't statistical, and leave out the method's own error."}, "search": ["the learned potential PET-MAD, with D3's dispersion, relaxed 32 placings, and has a work of separation of 1.34 J/m² for this one", "Ca₃Ti₂O₇ ends, before relaxing and in one cell of its face, in Ca₂O₂, Ti₂O₂ at 1.8 Å, O₂ at 2.2 Å", "DyH₂ ends, before relaxing and in one cell of its face, in DyH₂, DyH₂ at 1.8 Å", "the potential has no spin, and was given Y in place of Dy"], "other_endings": [], "bonding": "shortest distance across 2.25 Å (Dy–O, the film's atom first); contacts within 1.17 times their covalent radii and 0.7 Å of both atoms' shortest: Dy–O 5.1 per nm² at 2.25–2.29 Å, H–Ca 3.4 per nm² at 2.34–2.39 Å", "structure": {"cell_A": [[5.4, 0.0, 0.0], [0.0, 10.871, 0.0], [0.0, 0.0, 44.8]], "symbols": "O O Ca Ca O O Ti Ti O O Ca Ca O O O O Ti Ti O O Ca Ca O O O O Ca Ca O O Ti Ti O O Ca Ca O O O O Ti Ti O O Ca Ca O O O O Ca Ca O O Ti Ti O O Ca Ca O O O O Ti Ti O O Ca Ca O O O O Ca Ca O O Ti Ti O O Ca Ca O O O O Ti Ti O O Ca Ca O O Dy H H Dy H H Dy H H Dy H H Dy H H Dy H H Dy H H Dy H H Dy H H Dy H H Dy H H Dy H H Dy H H Dy H H Dy H H Dy H H Dy H H Dy H H Dy H H Dy H H Dy H H", "substrate_atoms": 96, "positions_from_the_learned_potential_A": [[1.7, 2.78, 7.12], [3.7, 0.07, 7.12], [1.46, 0.46, 7.33], [3.95, 3.18, 7.33], [0.25, 4.52, 8.74], [5.15, 1.8, 8.74], [1.35, 2.98, 8.97], [4.05, 0.26, 8.97], [2.46, 1.29, 9.28], [2.95, 4.01, 9.28], [4.04, 2.73, 10.94], [1.36, 0.01, 10.94], [4.43, 0.29, 10.92], [0.97, 3.01, 10.92], [2.91, 4.06, 12.55], [2.49, 1.34, 12.55], [4.05, 0.23, 12.84], [1.35, 2.95, 12.84], [5.19, 1.77, 13.08], [0.21, 4.49, 13.08], [4.01, 3.12, 14.55], [1.39, 0.41, 14.55], [3.71, 0.1, 14.75], [1.69, 2.82, 14.75], [4.39, 2.82, 16.78], [1.01, 0.1, 16.78], [4.09, 0.41, 16.97], [1.31, 3.12, 16.97], [2.91, 4.49, 18.45], [2.49, 1.77, 18.45], [4.05, 2.95, 18.69], [1.35, 0.23, 18.69], [5.19, 1.34, 18.98], [0.21, 4.06, 18.98], [1.33, 2.74, 20.6], [4.07, 0.0, 20.58], [1.73, 0.36, 20.7], [3.68, 2.99, 20.71], [0.2, 4.07, 22.35], [5.15, 1.3, 22.34], [1.31, 0.19, 22.57], [4.07, 2.91, 22.56], [2.48, 1.74, 23.02], [2.88, 4.44, 22.87], [1.43, 3.36, 24.22], [3.98, 0.5, 24.31], [0.8, 10.62, 24.55], [4.62, 2.79, 24.62], [1.7, 8.22, 7.12], [3.7, 5.5, 7.12], [1.46, 5.89, 7.33], [3.95, 8.62, 7.33], [0.25, 9.96, 8.74], [5.15, 7.24, 8.74], [1.35, 8.41, 8.97], [4.05, 5.7, 8.97], [2.46, 6.73, 9.28], [2.95, 9.45, 9.28], [4.04, 8.17, 10.94], [1.36, 5.44, 10.94], [4.43, 5.73, 10.92], [0.97, 8.44, 10.92], [2.91, 9.5, 12.55], [2.49, 6.78, 12.55], [4.05, 5.66, 12.84], [1.35, 8.38, 12.84], [5.19, 7.2, 13.08], [0.21, 9.92, 13.08], [4.01, 8.56, 14.55], [1.39, 5.84, 14.55], [3.71, 5.54, 14.75], [1.69, 8.26, 14.75], [4.39, 8.26, 16.78], [1.01, 5.54, 16.78], [4.09, 5.84, 16.97], [1.31, 8.56, 16.97], [2.91, 9.92, 18.45], [2.49, 7.2, 18.45], [4.05, 8.38, 18.69], [1.35, 5.66, 18.69], [5.19, 6.78, 18.98], [0.21, 9.5, 18.98], [1.34, 8.16, 20.53], [4.07, 5.45, 20.56], [1.75, 5.63, 20.61], [3.64, 8.49, 20.6], [0.24, 9.47, 22.16], [5.23, 6.77, 22.14], [1.35, 5.7, 22.44], [4.07, 8.42, 22.52], [2.56, 7.14, 22.65], [2.9, 9.91, 22.86], [1.32, 8.39, 24.06], [4.07, 5.86, 24.1], [0.98, 5.85, 24.5], [4.44, 8.12, 24.32], [0.25, 6.42, 37.34], [1.52, 8.23, 37.67], [4.39, 8.24, 37.68], [2.95, 8.23, 35.78], [4.27, 6.42, 35.72], [1.63, 6.42, 35.72], [0.25, 6.43, 33.9], [1.62, 8.24, 33.91], [4.28, 8.24, 33.91], [2.95, 8.24, 32.1], [4.3, 6.43, 32.1], [1.6, 6.43, 32.1], [0.26, 6.42, 30.29], [1.63, 8.24, 30.27], [4.32, 8.24, 30.27], [3.04, 8.23, 28.43], [4.35, 6.39, 28.44], [1.67, 6.45, 28.44], [0.43, 6.38, 26.68], [1.69, 8.25, 26.42], [4.63, 8.21, 26.93], [0.25, 10.04, 37.34], [1.52, 0.99, 37.67], [4.39, 0.99, 37.68], [2.95, 0.99, 35.78], [4.27, 10.05, 35.72], [1.63, 10.05, 35.72], [0.25, 10.05, 33.9], [1.62, 0.99, 33.91], [4.28, 0.99, 33.91], [2.95, 0.99, 32.1], [4.3, 10.05, 32.1], [1.6, 10.05, 32.1], [0.26, 10.05, 30.3], [1.59, 1.0, 30.29], [4.28, 0.98, 30.28], [2.9, 0.98, 28.44], [4.33, 10.08, 28.45], [1.65, 10.01, 28.46], [0.38, 10.09, 26.7], [1.49, 1.21, 26.68], [4.24, 0.83, 26.6], [0.25, 2.8, 37.34], [1.52, 4.61, 37.67], [4.39, 4.61, 37.68], [2.95, 4.61, 35.78], [4.27, 2.8, 35.72], [1.63, 2.8, 35.72], [0.25, 2.8, 33.9], [1.62, 4.62, 33.91], [4.28, 4.62, 33.91], [2.95, 4.62, 32.1], [4.3, 2.8, 32.1], [1.6, 2.8, 32.1], [0.23, 2.81, 30.31], [1.6, 4.61, 30.27], [4.28, 4.63, 30.27], [2.92, 4.61, 28.43], [4.16, 2.8, 28.54], [1.51, 2.81, 28.48], [5.32, 2.79, 26.78], [1.5, 4.32, 26.58], [4.24, 4.84, 26.49]], "relaxed_positions_A": [[1.7, 2.78, 7.12], [3.7, 0.07, 7.12], [1.46, 0.46, 7.33], [3.95, 3.18, 7.33], [0.25, 4.52, 8.74], [5.15, 1.8, 8.74], [1.35, 2.98, 8.97], [4.05, 0.26, 8.97], [2.46, 1.29, 9.28], [2.95, 4.01, 9.28], [4.04, 2.73, 10.94], [1.36, 0.01, 10.94], [4.43, 0.29, 10.92], [0.97, 3.01, 10.92], [2.91, 4.06, 12.55], [2.49, 1.34, 12.55], [4.05, 0.23, 12.84], [1.35, 2.95, 12.84], [5.19, 1.77, 13.08], [0.21, 4.49, 13.08], [4.01, 3.12, 14.55], [1.39, 0.41, 14.55], [3.71, 0.1, 14.75], [1.69, 2.82, 14.75], [4.39, 2.82, 16.78], [1.01, 0.1, 16.78], [4.09, 0.41, 16.97], [1.31, 3.12, 16.97], [2.91, 4.49, 18.45], [2.49, 1.77, 18.45], [4.05, 2.95, 18.69], [1.35, 0.23, 18.69], [5.19, 1.34, 18.98], [0.21, 4.06, 18.98], [1.33, 2.73, 20.61], [4.07, -0.01, 20.6], [1.74, 0.35, 20.68], [3.68, 2.99, 20.7], [0.22, 4.07, 22.35], [5.16, 1.31, 22.32], [1.32, 0.18, 22.58], [4.08, 2.91, 22.57], [2.48, 1.76, 23.01], [2.9, 4.46, 22.87], [1.48, 3.36, 24.25], [3.97, 0.48, 24.29], [0.8, 10.65, 24.53], [4.64, 2.79, 24.6], [1.7, 8.22, 7.12], [3.7, 5.5, 7.12], [1.46, 5.89, 7.33], [3.95, 8.62, 7.33], [0.25, 9.96, 8.74], [5.15, 7.24, 8.74], [1.35, 8.41, 8.97], [4.05, 5.7, 8.97], [2.46, 6.73, 9.28], [2.95, 9.45, 9.28], [4.04, 8.17, 10.94], [1.36, 5.44, 10.94], [4.43, 5.73, 10.92], [0.97, 8.44, 10.92], [2.91, 9.5, 12.55], [2.49, 6.78, 12.55], [4.05, 5.66, 12.84], [1.35, 8.38, 12.84], [5.19, 7.2, 13.08], [0.21, 9.92, 13.08], [4.01, 8.56, 14.55], [1.39, 5.84, 14.55], [3.71, 5.54, 14.75], [1.69, 8.26, 14.75], [4.39, 8.26, 16.78], [1.01, 5.54, 16.78], [4.09, 5.84, 16.97], [1.31, 8.56, 16.97], [2.91, 9.92, 18.45], [2.49, 7.2, 18.45], [4.05, 8.38, 18.69], [1.35, 5.66, 18.69], [5.19, 6.78, 18.98], [0.21, 9.5, 18.98], [1.34, 8.16, 20.54], [4.07, 5.45, 20.57], [1.75, 5.64, 20.61], [3.65, 8.48, 20.58], [0.24, 9.48, 22.15], [5.23, 6.78, 22.14], [1.34, 5.69, 22.46], [4.08, 8.41, 22.52], [2.55, 7.15, 22.66], [2.9, 9.92, 22.84], [1.34, 8.41, 24.07], [4.04, 5.88, 24.13], [0.97, 5.86, 24.5], [4.46, 8.14, 24.32], [0.24, 6.42, 37.26], [1.5, 8.24, 37.59], [4.37, 8.24, 37.6], [2.93, 8.24, 35.7], [4.25, 6.43, 35.64], [1.62, 6.43, 35.64], [0.23, 6.43, 33.82], [1.61, 8.24, 33.83], [4.26, 8.24, 33.83], [2.93, 8.24, 32.01], [4.28, 6.43, 32.01], [1.58, 6.43, 32.01], [0.24, 6.41, 30.22], [1.6, 8.24, 30.2], [4.31, 8.24, 30.21], [3.04, 8.25, 28.39], [4.32, 6.4, 28.39], [1.66, 6.46, 28.39], [0.42, 6.38, 26.66], [1.67, 8.27, 26.44], [4.61, 8.23, 26.9], [0.24, 10.05, 37.26], [1.5, 0.99, 37.59], [4.37, 0.99, 37.6], [2.93, 0.99, 35.7], [4.25, 10.05, 35.64], [1.62, 10.05, 35.64], [0.23, 10.05, 33.82], [1.61, 1.0, 33.83], [4.26, 1.0, 33.83], [2.93, 1.0, 32.01], [4.28, 10.06, 32.01], [1.58, 10.06, 32.01], [0.24, 10.07, 30.23], [1.57, 1.01, 30.24], [4.26, 0.99, 30.23], [2.88, 0.99, 28.42], [4.29, 10.09, 28.41], [1.65, 10.02, 28.41], [0.38, 10.12, 26.68], [1.5, 1.24, 26.65], [4.22, 0.84, 26.59], [0.24, 2.8, 37.26], [1.5, 4.61, 37.59], [4.37, 4.62, 37.6], [2.93, 4.61, 35.7], [4.25, 2.8, 35.64], [1.62, 2.8, 35.64], [0.23, 2.81, 33.82], [1.61, 4.62, 33.83], [4.26, 4.62, 33.83], [2.93, 4.62, 32.01], [4.28, 2.81, 32.01], [1.58, 2.81, 32.01], [0.22, 2.81, 30.23], [1.59, 4.61, 30.23], [4.26, 4.62, 30.22], [2.9, 4.63, 28.41], [4.12, 2.81, 28.49], [1.53, 2.82, 28.43], [5.3, 2.79, 26.76], [1.5, 4.33, 26.58], [4.22, 4.83, 26.49]], "largest_force_eV_per_A": 0.049}, "notes_on_the_results": {"warnings": ["The Fermi level has reached r²SCAN's own conduction band, whose carriers hold it back, so the barriers are less sure. The edges are read just behind the relaxed atoms."]}, "run_times": ["structure search with the learned potential PET-MAD and D3 (159 atoms): 337 s on 16 vCPUs (AMD EPYC).", "r²SCAN+rVV10 potentials and edges of a bulk crystal in our DFT code (24 atoms): 9 s on 16 vCPUs (AMD EPYC).", "HSE06 band edges of a bulk crystal in our DFT code (24 atoms): 19 s on 60 vCPUs (AMD EPYC).", "r²SCAN+rVV10 relaxation of a slab in our DFT code, 3 runs (63 to 159 atoms): 99 to 603 s each on 16 vCPUs (Intel Xeon).", "r²SCAN+rVV10 single point of a slab in our DFT code, 3 runs (63 to 159 atoms): 70 to 454 s each on 16 vCPUs (Intel Xeon)."]}